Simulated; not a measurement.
{"film": "amorphous Sn–Zn oxide (Sn:Zn = 1:2)", "defect": "one H in an oxygen vacancy", "series": "Single H atoms in oxygen vacancies in amorphous Sn–Zn oxide (Sn:Zn = 1:2), from site to site", "method": "Plane-wave PAW DFT in our DFT code, at the one k-point (¼, ¼, ¼) and at the film's own fixed lattice. r²SCAN found the structures, with the middle of a smooth cutoff at 330 eV in the searches and then at 540 eV. HSE06, DD-PBE0 and HISS are single points at those structures, at 510 eV. DD-PBE0 has 1/ε∞ = 0.269 of exact exchange, by the film's calculated ε∞, and HISS is a double range-separated hybrid. An even number of electrons was relaxed without spin, and then tested for a lower magnetic state in r²SCAN, but in the hybrids only at saddles with a narrow gap. \"HSE06, relaxed\" is no single point, but has each structure converged again in HSE06. At each charge DFT relaxed starting structures about the site, and for a full shell that stayed there a learned potential proposed more. The lowest form at the site was taken, which needn't be the lowest in the cell. Where hops were searched, it then settled, step by step, into any lower minimum that it reaches with its electrons kept, either over less than 0.2 eV or, if that minimum is no hop away, by a way no higher than its lowest hop. Values are for the settled form unless they say otherwise. Only forms with the H on metal were searched, and a hydroxyl beside trapped electrons may lie lower, as one did by 1.1 eV in r²SCAN in a cell of amorphous SnO₂. Further electrons count as the defect's if a metal within 4.2 Å of the H has a good share of them, so their trap may be a new bond beside it. Some starts at −1 moved metals, an O or the H by 1 to 3 Å to make room for one, and how fast such a form arises is unknown. The learned potential followed up only the first round of those starts, and only where that gave a new or lower form. A hop moves an O or H by over 1.5 Å to another site, or changes what an H is bonded to. It keeps any trapped electrons at every minimum and saddle on its way, and in r²SCAN has a barrier back of at least 0.15 eV. Its barrier is r²SCAN's highest saddle over the start, with no zero-point energy or correction for images. Where it has several, those within 0.1 eV of that one were tested too, and some lower ones, as where its prefactor is large. Its rate adds the waiting time over any of them that lengthens the wait by a quarter or more in some method. An untested one may still be the slowest. A rate is along that one way, and counts no time in any minimum but the start. A hop's end may fall further. A single hop may be undone, so these aren't the activation energies of diffusion. Climbing-image nudged elastic bands (NEBs) ran towards the likeliest neighbouring minima. A saddle was sought at each hump, and any that converged was relaxed down both sides, until saddles, or NEBs with no hump, joined the two ends, or a few rounds had run. The lowest hops found are given, with each sort of end in turn. Rates are from harmonic transition-state theory with quantum modes and no thermal expansion, times Skodje and Truhlar's tunnelling factor for a parabolic barrier. A prefactor is one saddle's rate divided by exp(−barrier/kT), so it includes the zero-point energy, which the barrier leaves out. Every method's rate has r²SCAN's prefactor, in which any other mode within 15 cm⁻¹ of zero counts as 15. The modes are the whole cell's, at the lower cutoff. Structures and charges are r²SCAN's. A metal counts as bonded to O and to H within 2.6 and 2.35 Å for Sn and 2.5 and 2.25 Å for Zn. A bond to O is broken or made if it passes that by 0.15 Å on both sides. Coordinates are in Å from the O, the vacant site, the H or the middle of two H.", "film's_making": "The film is modelled by 6 cubic and periodic cells of 154 atoms, with no surface and no hydrogen of their own. They're fully oxidised (Sn at +4, Zn at +2), so no cation dopes them, and they have no carriers. A learned potential cooled each from a melt, at 30 K/ps from 1,900 to 700 K, at no pressure. Its cations began mixed at random, and cells so small can't show whether they would separate. 1 more of this film's cells was dropped for beginning to crystallise. r²SCAN relaxed the cells to zero pressure, though a cube keeps a shear stress, mostly of 1 to 2 GPa, and aged them: it put a vacancy (neutral, and +2) or a proton at each O, or a hydride beside each metal atom, relaxed, undid that and relaxed again, and kept forms that were over 0.04 eV lower with no O–O or metal–metal bond. A wider search can still find lower ones. A sputtered or ALD film isn't made so, and its structure may differ.", "known_errors": "A random sample of defects was repeated, across some tens of amorphous oxides of In or Sn with various other cations. At the same structures, 55 r²SCAN barriers differed in VASP by 0.04 eV (root mean square; 5% of their mean). Against the RPA at the same structures, 227 barriers differed by 14% of their mean in r²SCAN, 8% in HSE06, 7% in DD-PBE0 and 18% in HISS (root mean squares). On average r²SCAN's were 7% lower, and HISS's 7% higher. The following tests are of the same methods in amorphous In–Ga–Zn oxides, and not in this film. At 34 sites r²SCAN's search was repeated with twice the effort and another seed. Of their 50 lowest barriers, 37 stayed within 0.05 eV. The rest moved by a median of 24%, and three several-fold, mostly as the defect began in another form. At the full cutoff and with opposite finite differences, 12 hops' r²SCAN prefactors moved by 0.08 of a decade (root mean square; 20%), but the harmonic approximation itself wasn't tested. Converged again in cells eight times as large, in r²SCAN at the lower cutoff, 61 barriers moved by 0.10 eV (root mean square; 12% of their mean), and most where the defect rearranges the film widely. Nine more had saddles whose filled level lay over r²SCAN's conduction edge or within 0.3 eV of it, and at least four of those ionised. Even with their electrons kept at the defect, the nine fell by 25% on average (17% in HSE06 at those structures), and two by over 75%.", "lab_check": "Nothing that this method gives for defects in this film has been checked against measurements. Against six measured amorphous oxides with Sn or Mg, HSE06's gaps were on average 31% too narrow, and HISS's and DD-PBE0's 12 and 15% off (root mean squares). What follows is of the same method in oxides of In, Ga and Zn alone. We found no measured barrier or rate that is known to be this defect's, so these values are unchecked. Models of films' anneals and transistors' drift that were built on like calculations have missed their tests against measurements.", "cell": {"atoms": "Sn22 Zn44 O88", "side_Å": 12.32, "film's_density_g/cm³": 5.98}, "site": "cell 4, site 98 (Sn2Zn), an O that was chosen at random, apart from its cell's others", "charges": [{"charge": "+1", "start": {"vacant_O_site_in_the_perfect_film": {"its_metals_(and_how_many_O_each_has)": "Zn at 1.99 Å (5 O), Sn at 2.02 Å (6 O), Sn at 2.03 Å (6 O)", "Bader_charge_e": -1.3, "electron's_potential_energy_over_the_mean_at_O_eV": 0.14}, "hydrogen_is": "H on metal", "hydrogen": [{"nearest_O_Å": 2.571, "its_metals": "Sn at 1.86 Å (5 O), Sn at 2.11 Å (5 O)", "Bader_charge_e": -0.46}]}, "search": "36 relaxations at neighbouring places, 27 NEBs and 33 saddles", "hops": [{"hop": "from H on metal to a hydroxyl", "saddles_on_the_way": 1, "H_moves_Å": [1.76], "film's_change": {"furthest_move": "Zn by 0.79 Å", "move_over_0.5_Å": "1 Zn", "bonds_broken": "1 Zn–O", "bonds_made": "1 Zn–O"}, "saddle": {"its_unstable_mode_moves_most": "H", "hydrogen": [{"nearest_O_Å": 1.444, "next_O_Å": 2.56, "between_those_O_Å": 2.87, "nearest_O's_metals": "Zn at 2.04 Å (4 O), Sn at 2.13 Å (6 O), Sn at 2.20 Å (6 O)", "its_metals": "Sn at 2.02 Å (5 O)", "Bader_charge_e": -0.03}], "atoms_within_3.5_Å_of_the_moving_H_xyz": "H 0.00 0.00 0.00; O 0.26 -1.32 0.52; Sn 1.16 1.65 -0.04; Zn 1.60 -1.49 -1.01; Sn -2.46 0.61 0.05; O -1.66 0.28 1.92; O 2.53 0.14 -0.63; Sn 0.18 -0.62 2.53; O 1.39 1.05 2.00; O 0.01 -1.70 -2.23; O -2.46 -1.37 -0.45; Sn -0.93 -2.76 -0.65; O 0.91 2.38 -2.01; Zn -0.83 1.78 -2.64; O -2.58 1.13 -1.97", "imaginary_wavenumber_cm⁻¹": 1299}, "end": {"hydrogen_is": "a hydroxyl", "hydrogen": [{"nearest_O_Å": 0.98, "next_O_Å": 2.44, "between_those_O_Å": 2.72, "nearest_O's_metals": "Zn at 2.11 Å (4 O), Sn at 2.17 Å (6 O), Sn at 2.41 Å (6 O)", "Bader_charge_e": 0.52}], "trapped_electrons": {"of_the_highest_filled_level": "Sn with 5 O has 19% (and gains 0.78 e), Sn with 5 O has 7% (and gains 0.35 e)", "closest_of_those_metals": "Sn–Sn at 3.61 Å, against 3.83 in the perfect film"}}, "end_over_the_start_eV": {"r²SCAN": 0.29, "HSE06": 0.26, "DD-PBE0": 0.3, "HISS": 0.53, "HSE06, relaxed": 0.25}, "barrier_eV": {"r²SCAN": 1.15, "HSE06": 1.21, "DD-PBE0": 1.25, "HISS": 1.46, "HSE06, relaxed": 1.21}, "barrier's_range_across_methods": {"eV": 0.31, "percent_of_their_mean": 24}, "repeats": [{"method": "Exact exchange with RPA correlation in our DFT code, on r²SCAN's orbitals, with a screening cutoff of 200 eV and at the same k-point and structures. The program warns of so coarse a mesh, but in one InGaZnO₄ cell a 2×2×2 one moved a level and two barriers by under 0.01 eV (about 1% of a barrier).", "barrier_eV": 1.31}], "zero-point_change_eV": -0.06, "rates": {"100 °C": {"prefactor_THz": 250.0, "log10_of_the_rate_per_second": {"r²SCAN": -1.2, "HSE06": -2.0, "DD-PBE0": -2.5, "HISS": -5.3, "HSE06, relaxed": -1.9}, "range_in_decades": 4.1, "H's_rate_over_D's": 3.7}, "250 °C": {"prefactor_THz": 84.0, "log10_of_the_rate_per_second": {"r²SCAN": 2.8, "HSE06": 2.3, "DD-PBE0": 1.9, "HISS": -0.1, "HSE06, relaxed": 2.3}, "range_in_decades": 3.0, "H's_rate_over_D's": 2.1}, "400 °C": {"prefactor_THz": 58.0, "log10_of_the_rate_per_second": {"r²SCAN": 5.1, "HSE06": 4.7, "DD-PBE0": 4.4, "HISS": 2.8, "HSE06, relaxed": 4.7}, "range_in_decades": 2.3, "H's_rate_over_D's": 1.7}}}, {"hop": "from H on metal to a hydroxyl", "saddles_on_the_way": 1, "H_moves_Å": [3.33], "film's_change": {"furthest_move": "Zn by 0.35 Å"}, "saddle": {"its_unstable_mode_moves_most": "H", "hydrogen": [{"nearest_O_Å": 1.406, "next_O_Å": 2.46, "between_those_O_Å": 2.92, "nearest_O's_metals": "Sn at 2.01 Å (5 O), Sn at 2.15 Å (6 O)", "its_metals": "Sn at 1.87 Å (5 O), Sn at 2.30 Å (5 O)", "Bader_charge_e": 0.0}], "atoms_within_3.5_Å_of_the_moving_H_xyz": "H 0.00 0.00 0.00; O -0.88 -0.55 0.95; Sn 1.64 0.72 -0.53; Sn -2.20 -0.42 -0.56; O 1.94 -0.01 1.52; Sn 0.68 -1.70 1.90; O -2.20 1.75 -0.23; O 0.91 -2.75 0.15; O 0.82 2.80 0.09; O 1.34 1.45 -2.51; Zn -0.74 2.94 -1.08; O 2.91 -0.81 -1.16; Zn -0.38 0.81 -3.14; O -2.02 -2.39 -0.97; O -2.15 0.15 -2.50", "imaginary_wavenumber_cm⁻¹": 1067}, "end": {"hydrogen_is": "a hydroxyl", "hydrogen": [{"nearest_O_Å": 0.98, "next_O_Å": 1.9, "between_those_O_Å": 2.79, "nearest_O's_metals": "Sn at 2.19 Å (5 O), Sn at 2.23 Å (6 O), Zn at 2.26 Å (4 O)", "Bader_charge_e": 0.59}], "trapped_electrons": {"of_the_highest_filled_level": "Sn with 5 O has 18% (and gains 0.64 e), Sn with 5 O has 14% (and gains 0.51 e)", "closest_of_those_metals": "Sn–Sn at 3.51 Å, against 3.83 in the perfect film"}}, "end_over_the_start_eV": {"r²SCAN": 0.2, "HSE06": 0.21, "DD-PBE0": 0.24, "HISS": 0.38, "HSE06, relaxed": 0.21}, "barrier_eV": {"r²SCAN": 1.21, "HSE06": 1.19, "DD-PBE0": 1.21, "HISS": 1.32, "HSE06, relaxed": 1.19}, "barrier's_range_across_methods": {"eV": 0.13, "percent_of_their_mean": 10}, "zero-point_change_eV": -0.03, "rates": {"100 °C": {"prefactor_THz": 45.0, "log10_of_the_rate_per_second": {"r²SCAN": -2.7, "HSE06": -2.4, "DD-PBE0": -2.7, "HISS": -4.1, "HSE06, relaxed": -2.4}, "range_in_decades": 1.7, "H's_rate_over_D's": 2.4}, "250 °C": {"prefactor_THz": 26.0, "log10_of_the_rate_per_second": {"r²SCAN": 1.7, "HSE06": 1.9, "DD-PBE0": 1.7, "HISS": 0.7, "HSE06, relaxed": 1.9}, "range_in_decades": 1.2, "H's_rate_over_D's": 1.8}, "400 °C": {"prefactor_THz": 21.0, "log10_of_the_rate_per_second": {"r²SCAN": 4.2, "HSE06": 4.4, "DD-PBE0": 4.2, "HISS": 3.5, "HSE06, relaxed": 4.4}, "range_in_decades": 0.9, "H's_rate_over_D's": 1.6}}}, {"hop": "H moves among the metals", "saddles_on_the_way": 1, "H_moves_Å": [3.57], "film's_change": {"furthest_move": "O by 1.02 Å", "move_over_0.5_Å": "1 O and 1 Zn", "bonds_broken": "1 Zn–O", "bonds_made": "1 Zn–O"}, "saddle": {"its_unstable_mode_moves_most": "H", "hydrogen": [{"nearest_O_Å": 2.249, "its_metals": "Zn at 1.85 Å (4 O)", "Bader_charge_e": -0.33}], "atoms_within_3.5_Å_of_the_moving_H_xyz": "H 0.00 0.00 0.00; Zn -0.72 -0.18 1.70; O 1.89 -1.21 -0.07; Zn 0.14 2.32 0.49; O 0.78 1.72 -1.45; O -1.35 -2.01 -0.20; O -1.60 1.56 1.06; Sn 1.62 -0.25 -1.85; Zn 2.11 0.27 1.44; O -2.24 0.60 -1.61; O 0.72 0.93 2.59; Sn 0.51 -2.83 0.47; O 0.03 -1.89 2.22; O 2.15 2.24 0.74; Zn -0.88 1.84 -2.55; Sn -2.30 -1.55 -1.91", "imaginary_wavenumber_cm⁻¹": 415}, "end": {"hydrogen_is": "H on metal", "hydrogen": [{"nearest_O_Å": 2.353, "its_metals": "Zn at 1.69 Å (3 O), Zn at 1.72 Å (4 O), Zn at 1.94 Å (4 O)", "Bader_charge_e": -0.42}]}, "end_over_the_start_eV": {"r²SCAN": 2.22, "HSE06": 2.26, "DD-PBE0": 2.27, "HISS": 2.38, "HSE06, relaxed": 2.24}, "barrier's_range_across_methods": {"eV": 0.4, "percent_of_their_mean": 13}, "zero-point_change_eV": -0.09, "rates": {"100 °C": {"prefactor_THz": 1600.0, "log10_of_the_rate_per_second": {"r²SCAN": -23.7, "HSE06": -25.5, "DD-PBE0": -26.0, "HISS": -29.1, "HSE06, relaxed": -25.2}, "range_in_decades": 5.4, "H's_rate_over_D's": 1.9}, "250 °C": {"prefactor_THz": 1000.0, "log10_of_the_rate_per_second": {"r²SCAN": -12.7, "HSE06": -14.0, "DD-PBE0": -14.4, "HISS": -16.6, "HSE06, relaxed": -13.8}, "range_in_decades": 3.9, "H's_rate_over_D's": 1.6}, "400 °C": {"prefactor_THz": 860.0, "log10_of_the_rate_per_second": {"r²SCAN": -6.6, "HSE06": -7.6, "DD-PBE0": -7.9, "HISS": -9.6, "HSE06, relaxed": -7.4}, "range_in_decades": 3.0, "H's_rate_over_D's": 1.4}}}]}], "note_on_the_runs": "A run of rough relaxations has up to four, with the time of all and the steps of the longest.", "run_times": ["rough r²SCAN relaxations of a search, in our DFT code, 9 runs (154 atoms): 410 to 685 s each on 4 vCPUs (AMD EPYC).", "rough r²SCAN bands, with their saddles and descents, in our DFT code, 27 runs (154 atoms): 240 to 2,751 s each on 4 vCPUs (AMD EPYC, Intel Xeon).", "r²SCAN saddle search and single point, in our DFT code, 3 runs (154 atoms): 152 to 255 s each on 8 vCPUs (AMD EPYC).", "single points in HSE06, DD-PBE0, HISS, with the search for lower states, in our DFT code, 6 runs (154 atoms): 36 to 175 s each on one H100.", "HSE06 saddle search and single point, in our DFT code, 3 runs (154 atoms): 28 to 33 s each on one H100.", "r²SCAN relaxation and single point, in our DFT code, 3 runs (154 atoms): 220 to 474 s each on 8 vCPUs (AMD EPYC, Intel Xeon).", "HSE06 relaxation and single point, in our DFT code, 3 runs (154 atoms): 21 to 23 s each on one H100.", "the whole cell's rough r²SCAN force constants, by finite differences, in our DFT code, 4 runs (154 atoms): 2,805 to 7,347 s each on 16 vCPUs (AMD EPYC).", "single point with r²SCAN, then the RPA, in our DFT code, 2 runs (154 atoms): 68 to 74 s each on one H100."]}